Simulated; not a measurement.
{"series": "Local modes of C_O–Li_i in α-quartz SiO₂, by charge", "what_changes": "the charge", "about": "These values are gathered from the members' own records, and the series may have further members that aren't given here. A pair of members is compared in the methods that have both. The methods disagree on it if two put it in opposite orders, each by more than any stated margin, and it's otherwise too close to tell if one is within that margin. Signs are counted likewise. A percentage is null where the mean size is within the margin. Agreement between methods doesn't show that they're right.", "quantities": [{"quantity": "the harmonic wavenumber of the highest local vibrational mode of the defect's light atoms and their neighbours, in cm⁻¹", "methods_and_checks": ["Plane-wave PAW DFT in VASP, by finite displacements, in cells of 64 to 224 sites. Each method relaxes the defect itself, on one fixed lattice. A mode counts as local only outside the host's phonon bands, so a defect with none may still vibrate faster than one whose mode lies in a gap between them. Another method's value is for the mode that is highest in r²SCAN, though it may not be that method's own highest. It's r²SCAN's value times their ratio, which may be from a smaller cell or fewer k-points. A small v is a vacancy. For modes of heavier atoms, r²SCAN passed a check against 45 measured lines in semiconductors, with none in an oxide. It found no mode for one. Its harmonic values of the rest were 2.0% off on average and 9% at worst, and its changes between defects in one host were 8% off, with the right sign in 269 of the 270 that were over 3%. HSE06 was about 2% off, and PBEsol and RPBE 3 to 4% too low."], "members": [{"member": "-1", "note": "In r²SCAN it lies in the gap between the host's phonon bands, from 861 to 1062 cm⁻¹. The light atom with the largest share is C (49%), which is nearest to Si at 1.75 Å and Si at 1.76 Å.", "r²SCAN": 1025.0, "HSE06": 1033.0, "PBEsol": 1010.0}, {"member": "0", "note": "In r²SCAN it lies in the gap between the host's phonon bands, from 861 to 1062 cm⁻¹. The light atom with the largest share is C (76%), which is nearest to Si at 1.82 Å and Si at 1.83 Å. The defect's other atoms may have a mode that lies higher, and above the bands.", "r²SCAN": 973.0, "HSE06": 981.0, "PBEsol": 957.0, "RPBE": 956.0}], "agreement": {"margin": 10.0, "all methods": {"on_each_member's_sign": {"agree": 2, "disagree": 0}, "on_each_pair's_order": {"agree": 1, "disagree": 0}}, "HSE06 against r²SCAN": {"on_each_member's_sign": {"agree": 2, "disagree": 0}, "on_each_pair's_order": {"agree": 1, "disagree": 0}, "mean_difference": 8.0, "mean_absolute_difference_as_percent_of_the_mean_size": 0.8, "mean_absolute_difference_in_changes_between_members_as_percent_of_their_mean_size": 0.0}, "PBEsol against r²SCAN": {"on_each_member's_sign": {"agree": 2, "disagree": 0}, "on_each_pair's_order": {"agree": 1, "disagree": 0}, "mean_difference": -15.5, "mean_absolute_difference_as_percent_of_the_mean_size": 1.6, "mean_absolute_difference_in_changes_between_members_as_percent_of_their_mean_size": 1.9}}}]}